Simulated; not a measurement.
{"material": "amorphous Ge₂₁Se₆₃.₂Te₁₅.₈", "family": "chalcogenide glasses", "design": {"Ge": 21, "As": 0, "Sb": 0, "Si": 0, "Ga": 0, "chalcogens": {"Se": 80, "Te": 20}}, "nominal_atomic_percent": {"Ge": 21, "Se": 63.2, "Te": 15.8}, "method": "One small cell of this glass, which a learned potential quenched from the melt. r²SCAN-D3 in the DFT code relaxed the atoms without spin, in a cell whose volume the potential had set, and HSE06 was run on the result. A gap lies between a cell's highest filled and lowest empty levels at Γ. The gap without tail states leaves about four orbitals per hundred atoms out of each band. The formation energy is from the elements' crystals, with no correction. The quench is many orders of magnitude faster than any real melt's, and the glass has no hydrogen or pores, so a deposited film may be denser or lighter. This composition may crystallise or unmix when it is really melted. In tests r²SCAN-D3 lowered the potential's resting cells by 20 to 75 meV/atom, so the potential's structures are approximate.", "check_against_measurements": "None of these values has been checked against measurements.", "atoms_in_the_cell": {"Ge": 17, "Se": 51, "Te": 13}, "shows_crystalline_order": false, "formation_energy_ev_per_atom": -0.087, "r2scan_gap_ev": 0.211, "r2scan_gap_without_tail_states_ev": 1.567, "hse06_gap_ev": 0.309, "hse06_gap_without_tail_states_ev": 2.094, "relaxation": {"converged": true, "steps": 18, "energy_change_ev": -2.103, "largest_force_left_ev_per_angstrom": 0.056}, "structure_from_the_learned_potential": {"cubic_cell_side_angstrom": 13.907, "positions_angstrom": {"Ge": [[0.177, 12.596, 8.026], [7.003, 10.145, 7.808], [3.311, 8.542, 4.106], [10.166, 9.314, 6.433], [9.589, 7.174, 12.786], [5.61, 11.48, 4.323], [13.757, 9.559, 8.08], [8.938, 10.79, 13.417], [8.097, 12.42, 2.754], [8.388, 4.639, 6.303], [6.803, 8.815, 11.276], [1.561, 0.714, 13.538], [2.695, 13.736, 10.485], [2.735, 7.111, 7.606], [10.383, 4.036, 3.356], [5.893, 3.082, 5.365], [9.763, 3.82, 0.308]], "Se": [[10.695, 11.206, 11.848], [1.091, 3.899, 7.681], [12.807, 8.238, 11.498], [1.836, 8.732, 9.075], [6.1, 5.248, 6.309], [5.38, 3.355, 3.032], [11.628, 0.508, 9.92], [10.735, 9.119, 4.124], [12.426, 11.557, 13.415], [2.742, 0.562, 3.284], [8.206, 5.262, 13.155], [11.792, 6.293, 12.295], [10.18, 11.557, 7.272], [0.166, 11.019, 6.226], [8.649, 1.504, 11.732], [3.475, 7.826, 12.172], [2.445, 13.266, 8.172], [8.679, 2.833, 2.181], [7.976, 8.383, 6.551], [4.48, 7.187, 2.521], [11.499, 4.94, 1.467], [2.941, 2.627, 13.887], [0.962, 8.004, 3.978], [10.669, 2.176, 12.736], [13.531, 0.962, 0.99], [0.116, 3.562, 3.884], [8.943, 8.008, 10.665], [6.086, 13.583, 3.254], [0.367, 9.904, 2.712], [9.42, 8.754, 0.679], [8.962, 12.906, 0.629], [4.022, 5.628, 9.009], [5.463, 9.154, 9.331], [4.452, 1.665, 6.584], [6.776, 10.867, 12.46], [9.359, 0.972, 9.539], [9.239, 5.098, 8.474], [2.66, 12.573, 0.23], [8.138, 2.334, 5.73], [13.305, 11.197, 9.763], [0.696, 0.76, 11.333], [9.745, 13.176, 4.285], [3.428, 10.862, 3.577], [8.732, 11.196, 9.097], [5.695, 7.174, 12.618], [1.15, 5.87, 6.34], [5.773, 11.875, 6.681], [9.649, 5.881, 4.702], [4.335, 8.209, 6.217], [7.327, 10.219, 3.251], [12.615, 0.548, 7.751]], "Te": [[11.961, 2.362, 4.612], [2.178, 2.156, 5.231], [4.655, 1.56, 10.356], [0.401, 13.463, 2.942], [11.306, 3.748, 7.922], [11.839, 7.857, 7.826], [13.373, 4.626, 9.562], [3.134, 11.567, 11.852], [13.489, 9.294, 13.879], [2.583, 5.681, 11.088], [5.146, 1.693, 13.043], [3.43, 4.978, 3.298], [11.515, 11.484, 3.47]]}}, "structure_relaxed_by_dft": {"cubic_cell_side_angstrom": 13.907, "positions_angstrom": {"Ge": [[0.295, 12.409, 7.985], [6.907, 10.356, 7.924], [3.334, 8.606, 4.034], [10.136, 9.473, 6.677], [9.133, 7.062, 12.679], [5.679, 11.498, 4.321], [13.683, 9.389, 8.123], [9.009, 10.66, 13.414], [8.156, 12.359, 2.816], [8.451, 4.807, 6.23], [6.493, 9.176, 11.354], [1.564, 0.615, 13.356], [2.927, 13.719, 10.215], [2.678, 7.053, 7.58], [10.358, 3.812, 3.278], [5.953, 3.269, 5.277], [9.533, 3.772, 0.304]], "Se": [[10.897, 10.819, 11.95], [0.801, 4.086, 7.612], [12.788, 7.788, 11.689], [1.603, 8.373, 9.233], [6.209, 5.534, 5.971], [5.408, 3.507, 2.949], [11.806, 0.462, 9.862], [10.873, 9.624, 4.396], [12.527, 11.042, 13.573], [2.779, 0.692, 3.216], [7.861, 5.112, 13.186], [11.268, 6.094, 12.107], [10.041, 11.721, 7.43], [0.377, 10.766, 6.248], [9.319, 0.661, 11.963], [3.236, 7.563, 12.061], [2.586, 13.029, 7.983], [8.632, 2.588, 2.15], [7.92, 8.549, 6.765], [4.571, 7.283, 2.557], [11.357, 4.853, 1.375], [3.035, 2.468, 13.784], [0.94, 8.28, 3.758], [10.791, 2.317, 12.801], [13.528, 0.871, 0.811], [0.051, 3.559, 3.515], [8.476, 8.067, 10.666], [6.116, 13.527, 3.111], [0.742, 9.998, 2.191], [8.984, 8.546, 0.633], [9.473, 12.529, 0.89], [4.27, 5.686, 8.731], [5.179, 9.6, 9.418], [4.437, 1.875, 6.396], [7.003, 11.292, 12.353], [9.377, 0.812, 9.643], [9.097, 5.423, 8.425], [2.543, 12.437, 0.034], [8.157, 2.482, 5.885], [13.359, 11.116, 9.748], [0.936, 0.826, 11.073], [9.533, 13.468, 4.388], [3.54, 10.914, 3.487], [8.599, 11.348, 9.249], [5.319, 7.982, 13.056], [1.068, 5.964, 6.204], [6.001, 12.12, 6.613], [9.828, 5.75, 4.544], [4.015, 8.55, 6.301], [7.453, 10.193, 3.435], [12.909, 0.554, 7.814]], "Te": [[12.063, 2.266, 4.507], [2.168, 2.455, 5.018], [4.827, 1.601, 10.174], [0.599, 13.44, 2.768], [10.821, 3.629, 9.007], [11.679, 7.772, 7.925], [13.246, 4.826, 9.526], [3.354, 11.588, 11.65], [13.223, 8.603, 0.245], [3.235, 5.258, 11.005], [5.164, 1.446, 12.888], [3.486, 5.033, 3.513], [11.641, 12.023, 4.434]]}}, "run_times": ["a learned potential's quench at 0.5 K/ps in LAMMPS, 4 melts to a run, 4 runs (399 to 400 atoms): 3,945 to 5,637 s each on 4 vCPUs (AMD EPYC, Intel Xeon).", "a learned potential's quench of 6 small cells in LAMMPS (81 atoms): 280 s on 4 vCPUs (AMD EPYC).", "r²SCAN-D3 relaxation, 6 runs (80 to 82 atoms): 162 to 786 s each on 16 vCPUs (AMD EPYC, Intel Xeon).", "r²SCAN-D3 single point, 6 runs (80 to 82 atoms): 11 to 46 s each on 16 vCPUs (AMD EPYC, Intel Xeon).", "HSE06 single point, 6 runs (80 to 82 atoms): 34 to 54 s each on 16 vCPUs (AMD EPYC, Intel Xeon)."]}